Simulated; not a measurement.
{"formula": "Zr4NiBi2", "space_group": "I4/mcm", "property": "plasma frequency and Fermi velocity", "method": {"name": "r²SCAN", "program": "The DFT code and BoltzTraP2 26.3.1", "known_error": "In our tests on 28 metals, its plasma frequencies missed the measured ones by 13% in the median and were mostly too high, most of all in the magnets Fe and FeSn, at 1.7 and 2.6 times the measured."}, "notes": ["BoltzTraP2 interpolated the bands from 457 irreducible k-points. The sums over the Fermi surface are at 300 K, without spin–orbit coupling. The plasma frequency is Drude's, unscreened. All electrons are taken to have one mean free path λ, which isn't calculated. Correlations that make electrons heavier are left out."], "structure": {"cell": {"a": 11.217, "c": 5.139}, "sites": [["Zr", "16k", 0.0821, 0.1998, 0], ["Ni", "4a", 0, 0, 0.25], ["Bi", "8h", 0.1417, 0.6417, 0]], "relaxed_in": "r²SCAN", "starting_structure": "a guess, made by putting other elements into another crystal's structure, and relaxing or resizing it with learned potentials"}, "values": {"plasma_frequency_eV": 1.94, "rms_fermi_velocity_1e5_m_per_s": 2.02, "resistivity_times_mean_free_path_1e-16_ohm_m2": 30.5, "lowest_plasma_frequency_eV": 1.9, "highest_plasma_frequency_eV": 2.04, "resistivity_times_mean_free_path_along_best_axis_1e-16_ohm_m2": 23.6, "resistivity_times_mean_free_path_along_worst_axis_1e-16_ohm_m2": 35.7}, "ground_state": {"method": "r²SCAN", "program": "dft", "energy_above_hull_meV_per_atom": 57, "magnetic_order": "none"}, "notes_on_the_results": {"notes": ["The plasma frequency is 1.90 eV in the ab plane and 2.04 along c, with a root mean square of 1.94. On their own k-mesh, these sums have 0.82 states per eV and atom at the Fermi level.", "The resistivity times λ is 35.7 × 10⁻¹⁶ Ω m² in the ab plane and 23.6 along c, with a harmonic mean of 30.5."]}, "run_times": {"this_property": ["r²SCAN single point with band energies, 7 runs (14 atoms, 160 k-points): from 11 s (bands at 42 k-points) to 38 s (bands at 457 k-points) on 16 vCPUs (AMD EPYC), summing to 2.8 min.", "BoltzTraP2, band interpolation and Boltzmann transport, 4 runs (14 atoms): from 3 s (10 bands, 42 irreducible k-points) to 7 s (11 bands, 457 irreducible k-points) on 4 vCPUs (Intel Xeon), summing to 17 s.", "Together these used 46 vCPU-minutes."]}}